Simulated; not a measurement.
{"series": "Ordered monolayers: R–NH₂ → RNH₂*; bare Ir(111); 5.24 molecules per nm²", "what_changes": "the tail", "about": "These values are gathered from the members' own records, and the series may have further members that aren't given here. A pair of members is compared in the methods that have both. The methods disagree on it if two put it in opposite orders, each by more than any stated margin, and it's otherwise too close to tell if one is within that margin. Signs are counted likewise. A percentage is null where the mean size is within the margin. Agreement between methods doesn't show that they're right.", "quantities": [{"quantity": "the energy of the equation, per molecule, in eV"}, {"quantity": "the change of work function, in eV", "methods_and_checks": ["Plane-wave PAW DFT in VASP 6.6.1, at 0 K with no vibrations. rev-vdW-DF2 relaxed the structures, and r²SCAN+rVV10, optB88-vdW and BEEF-vdW are single points on those. These calculations missed our marks against measured monolayers, as their changes of work function are off by 69 to 87%, mostly too negative, and their energies are unchecked. A second, harder search of 55 random layers found a packing over 0.1 eV lower for 3 of them, by up to 0.3 eV (16%). It moved their changes of work function, which depend strongly on the packing, by about 0.14 eV (12%) on average, and by up to 1.6 eV."], "members": [{"member": "R = butyl", "rev-vdW-DF2": -3.65, "r²SCAN+rVV10": -3.7, "optB88-vdW": -3.63, "BEEF-vdW": -3.57}, {"member": "R = phenyl", "note": "This layer is overcrowded: in rev-vdW-DF2 that of 4.49 per nm², at -1.33 eV a molecule, is lower even per area. Not every molecule has a bond to the face, going by distances. A ring has leant over, and binds the metal through its own carbons, so its values are unlike an upright layer's, which in BEEF-vdW is often the lower.", "rev-vdW-DF2": -2.76, "r²SCAN+rVV10": -2.78, "BEEF-vdW": -2.62}, {"member": "R = octyl", "rev-vdW-DF2": -3.67, "r²SCAN+rVV10": -3.72, "optB88-vdW": -3.65, "BEEF-vdW": -3.6}, {"member": "R = dodecyl", "rev-vdW-DF2": -3.71, "r²SCAN+rVV10": -3.76, "optB88-vdW": -3.69, "BEEF-vdW": -3.64}, {"member": "R = octadecyl", "rev-vdW-DF2": -3.67, "r²SCAN+rVV10": -3.72, "optB88-vdW": -3.66, "BEEF-vdW": -3.6}]}]}